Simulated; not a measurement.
{"series": "Light impurities in NbC, at Nb vacancies", "what_changes": "the guest", "about": "These values are gathered from the members' own records, and the series may have further members that aren't given here. A pair of members is compared in the methods that have both. The methods disagree on it if two put it in opposite orders, each by more than any stated margin, and it's otherwise too close to tell if one is within that margin. Signs are counted likewise. A percentage is null where the mean size is within the margin. Agreement between methods doesn't show that they're right.", "quantities": [{"quantity": "the static solution energy from the guest's element, with the removed atom going to its own pure element, in eV", "methods_and_checks": ["Calculated in VASP, in an ideal crystal, at r²SCAN's structures, which began from learned potentials' searches. The other methods are single points. We found no sound measurement for this sort of guest and host, so these values are unchecked."], "members": [{"member": "H", "note": "The guest's element is taken as H₂ gas. Its own record lists a doubt.", "r²SCAN": 4.55, "r²SCAN+rVV10": 4.71, "PBEsol": 5.01, "RPBE": 4.55}, {"member": "B", "note": "The guest's element is taken as α-rhombohedral B. Its own record lists a doubt.", "r²SCAN": 4.54, "r²SCAN+rVV10": 4.66, "PBEsol": 4.78, "RPBE": 4.32}, {"member": "N", "note": "The guest's element is taken as N₂ gas. That vacancy isn't a plain one: with the guest a host atom leaves its site. Its own record lists a doubt.", "r²SCAN": 4.53, "r²SCAN+rVV10": 4.52, "PBEsol": 4.47, "RPBE": 4.66}, {"member": "O", "note": "The guest's element is taken as O₂ gas. That vacancy isn't a plain one: with the guest a host atom leaves its site. Its own record lists a doubt.", "r²SCAN": 2.14, "r²SCAN+rVV10": 2.18, "PBEsol": 2.37, "RPBE": 2.4}, {"member": "F", "note": "The guest's element is taken as F₂ gas. That vacancy isn't a plain one: with the guest a host atom leaves its site. Its own record lists a doubt.", "r²SCAN": 2.25, "r²SCAN+rVV10": 2.36, "PBEsol": 2.81, "RPBE": 2.54}, {"member": "Cl", "note": "The guest's element is taken as Cl₂ gas. That vacancy isn't a plain one: with the guest a host atom leaves its site. Its own record lists a doubt.", "r²SCAN": 6.08, "r²SCAN+rVV10": 6.04, "PBEsol": 6.21, "RPBE": 6.3}], "agreement": {"margin": 0.03, "all methods": {"on_each_member's_sign": {"agree": 6, "disagree": 0}, "on_each_pair's_order": {"agree": 12, "disagree": 2, "too_close_to_tell": 1}}, "r²SCAN+rVV10 against r²SCAN": {"on_each_member's_sign": {"agree": 6, "disagree": 0}, "on_each_pair's_order": {"agree": 12, "disagree": 0, "too_close_to_tell": 3}, "mean_difference": 0.0633, "mean_absolute_difference_as_percent_of_the_mean_size": 2.0, "mean_absolute_difference_in_changes_between_members_as_percent_of_their_mean_size": 5.5}, "PBEsol against r²SCAN": {"on_each_member's_sign": {"agree": 6, "disagree": 0}, "on_each_pair's_order": {"agree": 12, "disagree": 0, "too_close_to_tell": 3}, "mean_difference": 0.26, "mean_absolute_difference_as_percent_of_the_mean_size": 7.0, "mean_absolute_difference_in_changes_between_members_as_percent_of_their_mean_size": 15.4}, "RPBE against r²SCAN": {"on_each_member's_sign": {"agree": 6, "disagree": 0}, "on_each_pair's_order": {"agree": 12, "disagree": 0, "too_close_to_tell": 3}, "mean_difference": 0.113, "mean_absolute_difference_as_percent_of_the_mean_size": 4.6, "mean_absolute_difference_in_changes_between_members_as_percent_of_their_mean_size": 12.9}}}, {"quantity": "the static binding energy of an interstitial guest to the vacancy, positive where they attract, in eV", "methods_and_checks": ["Calculated in VASP, in an ideal crystal, at r²SCAN's structures, which began from learned potentials' searches. The other methods are single points. We found no sound measurement for this sort of guest and host, so these values are unchecked."], "members": [{"member": "H", "note": "Its own record lists a doubt.", "r²SCAN": 1.85, "r²SCAN+rVV10": 1.89, "PBEsol": 1.98, "RPBE": 1.88}, {"member": "B", "note": "Its own record lists a doubt.", "r²SCAN": 3.23, "r²SCAN+rVV10": 3.33, "PBEsol": 3.44, "RPBE": 3.13}, {"member": "N", "note": "That vacancy isn't a plain one: with the guest a host atom leaves its site. Its own record lists a doubt.", "r²SCAN": 3.62, "r²SCAN+rVV10": 3.75, "PBEsol": 4.16, "RPBE": 3.74}, {"member": "O", "note": "That vacancy isn't a plain one: with the guest a host atom leaves its site. Its own record lists a doubt.", "r²SCAN": 3.7, "r²SCAN+rVV10": 3.81, "PBEsol": 4.15, "RPBE": 3.77}, {"member": "F", "note": "That vacancy isn't a plain one: with the guest a host atom leaves its site. Its own record lists a doubt.", "r²SCAN": 3.51, "r²SCAN+rVV10": 3.6, "PBEsol": 3.89, "RPBE": 3.58}, {"member": "Cl", "note": "That vacancy isn't a plain one: with the guest a host atom leaves its site. Its own record lists a doubt.", "r²SCAN": 5.06, "r²SCAN+rVV10": 5.19, "PBEsol": 5.51, "RPBE": 5.02}], "agreement": {"margin": 0.03, "all methods": {"on_each_member's_sign": {"agree": 6, "disagree": 0}, "on_each_pair's_order": {"agree": 14, "disagree": 0, "too_close_to_tell": 1}}, "r²SCAN+rVV10 against r²SCAN": {"on_each_member's_sign": {"agree": 6, "disagree": 0}, "on_each_pair's_order": {"agree": 15, "disagree": 0}, "mean_difference": 0.1, "mean_absolute_difference_as_percent_of_the_mean_size": 2.9, "mean_absolute_difference_in_changes_between_members_as_percent_of_their_mean_size": 3.3}, "PBEsol against r²SCAN": {"on_each_member's_sign": {"agree": 6, "disagree": 0}, "on_each_pair's_order": {"agree": 14, "disagree": 0, "too_close_to_tell": 1}, "mean_difference": 0.36, "mean_absolute_difference_as_percent_of_the_mean_size": 10.3, "mean_absolute_difference_in_changes_between_members_as_percent_of_their_mean_size": 16.2}, "RPBE against r²SCAN": {"on_each_member's_sign": {"agree": 6, "disagree": 0}, "on_each_pair's_order": {"agree": 14, "disagree": 0, "too_close_to_tell": 1}, "mean_difference": 0.025, "mean_absolute_difference_as_percent_of_the_mean_size": 2.1, "mean_absolute_difference_in_changes_between_members_as_percent_of_their_mean_size": 8.4}}}]}